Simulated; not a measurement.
{"series": "Adsorption of single atoms on AlN(0001), with OH on three in four of the top Al atoms and H₂O on the rest", "what_changes": "the element", "about": "These values are gathered from the members' own records, and the series may have further members that aren't given here. A pair of members is compared in the methods that have both. The methods disagree on it if two put it in opposite orders, each by more than any stated margin, and it's otherwise too close to tell if one is within that margin. Signs are counted likewise. A percentage is null where the mean size is within the margin. Agreement between methods doesn't show that they're right.", "quantities": [{"quantity": "adsorption energy, in eV", "methods_and_checks": ["Plane-wave PAW DFT, with one adsorbate in a periodic slab's cell. A learned potential proposed the poses, r²SCAN+rVV10 relaxed the best, and the other functionals took its lowest structure, which they relaxed again on metals and left as it was elsewhere, so another form may be lower in them. Each value is for the lowest structure found in which the adsorbate stays whole, counted from the clean slab and the free adsorbate, and is negative for binding. A member that reacted in every start, or in effect in its lowest structure, is missing. Reactions weren't searched for and no barrier was calculated, so a member with no remark on a lower product may be only metastable too. Members can also differ in their cell, as each one's coverage shows, and unlike surfaces in their slab's thickness and in how fully they're ended."], "members": [{"member": "H", "note": "1.0 per nm²; H bonded to the surface's O at 0.96 Å, with 2 O–H bonds of the slab opened; counted from a metastable form of the clean slab; on a denser k-mesh than usual; this state may have a partly filled band, so its energy may depend more than usual on the coverage; its class is unchecked against measurements; its own record has a doubt", "rev-vdW-DF2": -0.91, "RPBE-D3": -0.65}, {"member": "N", "note": "1.0 per nm²; no bond to the surface; counted from a metastable form of the clean slab; the search also met a lower product of a reaction, at -1.80 eV in r²SCAN+rVV10; its class is unchecked against measurements", "r²SCAN+rVV10": -0.08, "rev-vdW-DF2": -0.09, "RPBE-D3": -0.08, "HSE06-D3": -0.07, "ωB97M-V": -0.07}, {"member": "F", "note": "1.0 per nm²; F bonded to the surface's Al at 1.72 Å, hydrogen-bonded, with 1 Al–N and 3 O–H bonds of the slab opened; counted from a metastable form of the clean slab; its class is unchecked against measurements", "r²SCAN+rVV10": -2.17, "rev-vdW-DF2": -2.21, "RPBE-D3": -1.68, "HSE06-D3": -1.77, "ωB97M-V": -1.76}, {"member": "Cl", "note": "1.0 per nm²; Cl partly bonded to the surface's O at 2.35 Å, hydrogen-bonded, with 1 O–H bond of the slab opened; counted from a metastable form of the clean slab; its class is unchecked against measurements", "r²SCAN+rVV10": -0.82, "rev-vdW-DF2": -0.9, "RPBE-D3": -0.73, "HSE06-D3": -0.7, "ωB97M-V": -0.44}]}]}